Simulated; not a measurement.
{"series": "Adsorption of compounds of Mo on hydroxylated monoclinic HfO₂(001), with 7.6 bridging OH per nm²", "what_changes": "the ligands", "about": "These values are gathered from the members' own records, and the series may have further members that aren't given here. A pair of members is compared in the methods that have both. The methods disagree on it if two put it in opposite orders, each by more than any stated margin, and it's otherwise too close to tell if one is within that margin. Signs are counted likewise. A percentage is null where the mean size is within the margin. Agreement between methods doesn't show that they're right.", "quantities": [{"quantity": "adsorption energy, in eV", "methods_and_checks": ["Plane-wave PAW DFT, with one adsorbate in a periodic slab's cell. A learned potential proposed the poses, r²SCAN+rVV10 relaxed the best, and the other functionals took its lowest structure, which they relaxed again on metals and left as it was elsewhere, so another form may be lower in them. Each value is for the lowest structure found in which the adsorbate stays whole, counted from the clean slab and the free adsorbate, and is negative for binding. A member that reacted in every start, or in effect in its lowest structure, is missing. Reactions weren't searched for and no barrier was calculated, so a member with no remark on a lower product may be only metastable too. Members can also differ in their cell, as each one's coverage shows, and unlike surfaces in their slab's thickness and in how fully they're ended."], "members": [{"member": "MoO2Cl2", "note": "0.9 per nm²; Mo bonded to the surface's O at 1.92 Å, hydrogen-bonded; its class is unchecked against measurements", "r²SCAN+rVV10": -2.1, "rev-vdW-DF2": -1.67, "RPBE-D3": -1.43, "HSE06-D3": -2.22, "ωB97M-V": -2.11}, {"member": "MoCl5", "note": "0.9 per nm²; Mo bonded to the surface's O at 1.79 Å, hydrogen-bonded, with 1 Mo–Cl bond much stretched, with 1 O–H bond of the slab opened; its class is unchecked against measurements; its own record has a doubt", "r²SCAN+rVV10": -2.64, "rev-vdW-DF2": -2.19, "RPBE-D3": -2.17, "HSE06-D3": -2.94, "ωB97M-V": -2.87}, {"member": "MoF6", "note": "0.9 per nm²; Mo bonded to the surface's O at 1.88 Å, hydrogen-bonded; the search also met a lower product of a reaction, at -2.99 eV in r²SCAN+rVV10; its class is unchecked against measurements", "r²SCAN+rVV10": -1.66, "rev-vdW-DF2": -1.13, "RPBE-D3": -0.74, "HSE06-D3": -1.53, "ωB97M-V": -1.63}, {"member": "Mo(CO)6", "note": "0.9 per nm²; O partly bonded to the surface's Hf at 3.04 Å, hydrogen-bonded; its class is unchecked against measurements", "r²SCAN+rVV10": -0.74, "rev-vdW-DF2": -0.53, "RPBE-D3": -0.63, "HSE06-D3": -0.84, "ωB97M-V": -0.79}], "agreement": {"margin": 0.05, "all methods": {"on_each_member's_sign": {"agree": 4, "disagree": 0}, "on_each_pair's_order": {"agree": 6, "disagree": 0}}, "rev-vdW-DF2 against r²SCAN+rVV10": {"on_each_member's_sign": {"agree": 4, "disagree": 0}, "on_each_pair's_order": {"agree": 6, "disagree": 0}, "mean_difference": 0.405, "mean_absolute_difference_as_percent_of_the_mean_size": 22.7, "mean_absolute_difference_in_changes_between_members_as_percent_of_their_mean_size": 16.0}, "RPBE-D3 against r²SCAN+rVV10": {"on_each_member's_sign": {"agree": 4, "disagree": 0}, "on_each_pair's_order": {"agree": 6, "disagree": 0}, "mean_difference": 0.543, "mean_absolute_difference_as_percent_of_the_mean_size": 30.4, "mean_absolute_difference_in_changes_between_members_as_percent_of_their_mean_size": 42.8}, "HSE06-D3 against r²SCAN+rVV10": {"on_each_member's_sign": {"agree": 4, "disagree": 0}, "on_each_pair's_order": {"agree": 6, "disagree": 0}, "mean_difference": -0.0975, "mean_absolute_difference_as_percent_of_the_mean_size": 9.1, "mean_absolute_difference_in_changes_between_members_as_percent_of_their_mean_size": 21.3}, "ωB97M-V against r²SCAN+rVV10": {"on_each_member's_sign": {"agree": 4, "disagree": 0}, "on_each_pair's_order": {"agree": 6, "disagree": 0}, "mean_difference": -0.065, "mean_absolute_difference_as_percent_of_the_mean_size": 4.5, "mean_absolute_difference_in_changes_between_members_as_percent_of_their_mean_size": 13.4}}}]}